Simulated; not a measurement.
{"property": "how strain changes a point defect's energies", "host": "wurtzite GaN", "formula": "GaN", "defect": "Ge on a site of Ga paired with Zn on a site of Ga", "symbol": "Ge_Ga–Zn_Ga", "method": "Plane-wave PAW DFT, in a supercell of 156 sites with one k-point away from Γ, Gaussian smearing of 0.01 eV and no symmetry, at 0 K and without vibrations, dispersion or spin–orbit coupling. Each charge starts from its own lowest site, structure and spin, which a search of many sites, rebonded shapes and random moves had found in r²SCAN and HSE06, without strain and with an older build. HSE06 relaxed the atoms to 0.005 eV/Å without strain, and to 0.01 at each strain of the series. DD-r²SCAN and r²SCAN each moved the atoms again, without strain. Each method has its own lattice and elastic constants, and its cutoff's middle is 510 eV in HSE06, 570 eV in DD-r²SCAN and 570 eV in r²SCAN. DD-r²SCAN is a dielectric-dependent global hybrid on r²SCAN, whose 18.4% of exact exchange is the inverse of r²SCAN's optical permittivity. G₀W₀ gives only the slope of the host's gap, on r²SCAN's orbitals and lattice and among 6×6×2 k-points, and warned that its gap or screening isn't converged. Each relaxed cell was searched for lower electronic states. A strained one starts from the unstrained structure and magnetic order, so another form may come lower under strain. Dipoles come from the stress less the perfect supercell's, averaged over the defect's own symmetry.", "known_error": "Against measurements, and as a share of their mean size, HSE06 missed the volumes of 12 dopants in Si, Ge, GaAs and diamond by 20% on average, the pressure shifts of 16 levels in Si, Ge, GaAs and InP by 19%, and the traceless dipoles of 6 defects in Si and diamond by 26%, with every clear sign right. Most of those levels' shifts are largely the band's own. No other host was checked, and so no oxide or nitride.", "definitions": "Strain and stress are positive in tension. The conventional cell's a lies along x and its b in the plane of x and y, and tensors are listed as xx, yy, zz, yz, xz and xy. The elastic dipole is minus the formation energy's slope in the strain, with the atoms' chemical potentials fixed. The relaxation volume is that energy's slope in the pressure, where 1 Å³ is 6.24 meV/GPa. It's the crystal's change of volume at a fixed number of sites. An atom's listed neighbours are only its nearest, and may leave out bonds that are over about a tenth longer. Under biaxial strain the crystal is a film on the named plane with a free face, and under uniaxial stress a bar along the named direction with free sides, both by linear elasticity. Slopes are for the printed orientation under each equivalent plane or direction. The series takes at each sign the one that lowers the energy most, as if the defect could turn. The values hold only for the printed form and its copies under the host's symmetry. Any form on an unlike site or along an unlike bond (basal instead of along c, or the reverse) wasn't strained, though it can lie close in energy and have slopes of the other sign.", "notes": [], "host_crystal": {"space_group": "P6_3mc", "a_b_c_Å": {"HSE06": [3.185, 3.185, 5.178], "DD-r²SCAN": [3.171, 3.171, 5.157], "r²SCAN": [3.184, 3.184, 5.184]}, "volume_per_atom_Å3": {"HSE06": 11.37, "DD-r²SCAN": 11.23, "r²SCAN": 11.38}, "bulk_modulus_GPa": {"HSE06": 199, "DD-r²SCAN": 209, "r²SCAN": 196}, "elastic_constants_in_HSE06_GPa": {"C11": 368, "C12": 134, "C13": 96, "C33": 402, "C44": 101, "C66": 117}, "band_gap_eV": {"HSE06": 3.22, "DD-r²SCAN": 3.81, "r²SCAN": 2.37}, "gap_under_pressure_meV_per_GPa": {"HSE06": 38.6, "DD-r²SCAN": 37.6, "r²SCAN": 35.7, "G₀W₀": 46.2}}, "states": [{"charge": 0, "net_spin_μB": 0, "structure_in_HSE06": {"point_group_within_0.1_Å": "1", "in_words": "One Zn has 4 N at 2.01 to 2.08 Å, and lies on a site of Ga, which in the perfect crystal has 4 neighbours at a mean 1.95 Å. One Ge has 4 N at 1.84 to 1.89 Å, and lies on a site of Ga, which in the perfect crystal has 4 neighbours at a mean 1.95 Å.", "nearest_atoms_Å": ["Zn 0.81 1.38 0.01", "Ge -0.81 -1.38 -0.01", "N -0.87 0.35 -0.64", "N 0.73 -2.28 -0.62", "N -0.81 -1.39 1.88", "N -2.35 -2.30 -0.61", "N 2.44 0.42 -0.66", "N 0.79 3.27 -0.66", "N 0.79 1.37 2.03"]}, "Bader_charges_and_volumes_in_HSE06": "Zn +1.13 e and 10.4 Å³; Ge +2.11 e and 8.6 Å³; the perfect host's Ga +1.69 e and 9.1 Å³; the perfect host's N -1.69 e and 13.7 Å³", "elastic_dipole_eV": {"HSE06": [0.5, 0.7, 0.4, 0.0, -0.1, 0.3], "DD-r²SCAN": [0.4, 0.7, 0.4, 0.0, -0.1, 0.3], "r²SCAN": [0.4, 0.6, 0.4, 0.0, -0.1, 0.3]}, "relaxation_volume_Å3": {"HSE06": 0.4, "DD-r²SCAN": 0.4, "r²SCAN": 0.4}, "slopes_of_the_formation_energy": {"meV_per_%_of_biaxial_strain": {"(0 0 1)": {"HSE06": -10, "DD-r²SCAN": -10, "r²SCAN": -8}}, "meV_per_%_of_strain_under_uniaxial_stress": {"[1 0 0], [0 1 0]": {"HSE06": -1, "DD-r²SCAN": -1, "r²SCAN": -1}, "[1 1 0]": {"HSE06": -8, "DD-r²SCAN": -8, "r²SCAN": -7}}}}], "agreement_of_the_methods": "Each of the defect's volumes and slopes has 3 methods. Of the 1 that aren't close to zero, they agree on every sign, and their range is a median 20% of the largest size.", "series_in_HSE06": {"hydrostatic_pressure": {"volume_change_%": [-1.5, 0.0, 1.5], "pressure_GPa": [3.09, 0.0, -2.88], "band_gap_eV": [3.341, 3.225, 3.11], "charge_0": {"change_in_formation_energy_meV": [8, 0, -8], "mean_distance_from_Zn_to_its_4_nearest_N_Å": [2.017, 2.029, 2.041], "mean_distance_from_Ge_to_its_4_nearest_N_Å": [1.866, 1.874, 1.883]}}, "biaxial_strain_on_(0 0 1)": {"strain_%": [-2.0, -1.0, 0.0, 1.0, 2.0], "stress_GPa": [-9.77, -4.71, 0.0, 4.37, 8.4], "volume_change_per_unit_strain": 1.52, "band_gap_eV": [3.321, 3.282, 3.225, 3.094, 2.944], "charge_0": {"change_in_formation_energy_meV": [13, 8, 0, -12, -28], "mean_distance_from_Zn_to_its_4_nearest_N_Å": [2.003, 2.016, 2.029, 2.043, 2.056], "mean_distance_from_Ge_to_its_4_nearest_N_Å": [1.859, 1.867, 1.874, 1.882, 1.89]}}, "uniaxial_stress_along_[1 0 0]_unless_another_is_named": {"strain_%": [-1.0, 0.0, 1.0], "stress_GPa": [-3.15, 0.0, 3.02], "volume_change_per_unit_strain": 0.52, "band_gap_eV": [3.206, 3.225, 3.166], "charge_0": {"direction": ["[1 0 0]", null, "[1 1 0]"], "change_in_formation_energy_meV": [1, 0, -8], "mean_distance_from_Zn_to_its_4_nearest_N_Å": [2.025, 2.029, 2.034], "mean_distance_from_Ge_to_its_4_nearest_N_Å": [1.872, 1.874, 1.877]}}}, "run_times": ["HSE06 relaxation and search for lower states of the perfect supercell, in the DFT code (156 atoms): 30 s on one H200.", "HSE06 relaxation and search for lower states, in the DFT code (156 atoms): 30 s on one H100.", "HSE06 relaxations and searches for lower states under strain of the perfect supercell, in the DFT code, 3 runs (156 atoms): 46 to 88 s each on one H200.", "HSE06 relaxations and searches for lower states under strain of the perfect supercell, in the DFT code (156 atoms): 52 s on one H100.", "HSE06 relaxations and searches for lower states under strain, in the DFT code (156 atoms): 179 s on one H100.", "DD-r²SCAN relaxation and search for lower states of the perfect supercell, in the DFT code (156 atoms): 40 s on one H200.", "DD-r²SCAN relaxation and search for lower states, in the DFT code (156 atoms): 38 s on one H100.", "r²SCAN relaxation and search for lower states of the perfect supercell, in the DFT code (156 atoms): 181 s on 8 vCPUs (AMD EPYC).", "r²SCAN relaxation and search for lower states, in the DFT code (156 atoms): 215 s on 8 vCPUs (AMD EPYC 9755)."]}